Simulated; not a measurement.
{"property": "segregation of a dopant, solute or vacancy to a planar fault", "host": "Rh", "host_structure": "fcc", "fault": "top of the slip by 1/6[1 1 -2] on (1 1 1)", "guest": "Ga on a site of Rh", "series": ["Guests on sites of Rh at the top of the slip by 1/6[1 1 -2] on (1 1 1) in fcc Rh"], "definition": "A segregation energy is that of the cell with the guest at a site, less that with it at the reference, 9.9 Å from the fault's middle. A negative one means that the fault binds the guest. The crystal has slipped by 0.56 of the vector, where its energy is highest, so a negative one lowers the barrier to slip.", "method": "r²SCAN, with plane waves and PAW, in a fixed periodic cell of 120 sites, in which the faults lie 22 Å apart and the guest 9.3 Å from its images. The learned potential PET-MAD, which knows no charge, relaxed 15 starts, with the guest or its neighbours pushed off each site. r²SCAN relaxed every atom, from each ideal site, keeping each start's symmetry, with each atomic plane's centre held sideways. The plane waves faded out smoothly about a cutoff of 450 eV, with Gaussian smearing of 0.2 eV, and energies are taken to zero width. It was relaxed on 4×4×1 k-points, and its energy is on 7×7×2. The DFT code's search for lower electronic states ran on each final structure, on the coarser mesh, and included magnetic ones. PBEsol and RPBE repeated the main sites as single points on r²SCAN's structures, at 360 and 360 eV. The structures were scaled by 0.995 for PBEsol and 1.014 for RPBE, which brings the pure host to that functional's own volume. There is no spin–orbit coupling, and no vibration or temperature. Neighbours are listed out to 3.28 Å, or to 1.22 times the nearest one's distance if that is more.", "known_errors": "These segregation energies haven't been checked against measurements. Wider or longer cells, or denser k-meshes, moved the energies of ten substitutional solutes in nonmagnetic elemental metals by 0.005 eV (5%) on average, and at most by 0.02. Larger cells weren't tried in compounds. A search with three times the starts and no symmetry changed one of 13 cases drawn at random, none of them an interstitial, by over 0.01 eV. That was Ni in TiN, by 0.06, which can leave its site in several directions. A metal's expansion is an estimate, corrected by the finer mesh's stress and a guessed stiffness, and can differ by 0.05 Å from its relaxed structure's.", "segregation_energy_on_the_site_nearest_the_fault's_middle_eV": {"r2SCAN": -0.102, "PBEsol": -0.128, "RPBE": -0.106}, "agreement": "The methods agree on the sign. They span 0.026, or 23% of their mean size.", "sites": [{"height_ang": -1.14, "segregation_energy_eV": {"r2SCAN": -0.102, "PBEsol": -0.128, "RPBE": -0.106}, "r2SCAN": {"without_the_guest": {"neighbours_ang": "2 Rh at 2.649, 3 Rh at 2.680, 6 Rh at 2.688, 1 Rh at 3.193", "bader_charge_e": -0.01}, "neighbours_ang": "2 Rh at 2.624, 2 Rh at 2.667, 2 Rh at 2.673, 2 Rh at 2.681, 2 Rh at 2.702, 1 Rh at 2.709, 1 Rh at 3.187", "move_off_the_site_ang": 0.01, "bader_charge_e": 0.65, "segregation_on_the_coarser_mesh_eV": -0.106}}, {"height_ang": -3.32, "segregation_energy_eV": {"r2SCAN": -0.054, "PBEsol": -0.042, "RPBE": -0.041}, "r2SCAN": {"without_the_guest": {"neighbours_ang": "3 Rh at 2.680, 9 Rh at 2.687", "bader_charge_e": 0.01}, "neighbours_ang": "2 Rh at 2.671, 7 Rh at 2.680, 2 Rh at 2.691, 1 Rh at 2.694", "move_off_the_site_ang": 0.01, "bader_charge_e": 0.69, "segregation_on_the_coarser_mesh_eV": -0.07}}, {"height_ang": -5.52, "segregation_energy_eV": {"r2SCAN": 0.029}, "r2SCAN": {"without_the_guest": {"neighbours_ang": "12 Rh at 2.687", "bader_charge_e": 0.0}, "neighbours_ang": "4 Rh at 2.680, 4 Rh at 2.685, 4 Rh at 2.690", "move_off_the_site_ang": 0.0, "bader_charge_e": 0.68, "segregation_on_the_coarser_mesh_eV": 0.025}}, {"height_ang": -7.71, "segregation_energy_eV": {"r2SCAN": 0.016}, "r2SCAN": {"without_the_guest": {"neighbours_ang": "12 Rh at 2.688", "bader_charge_e": 0.0}, "neighbours_ang": "6 Rh at 2.682, 5 Rh at 2.690, 1 Rh at 2.694", "move_off_the_site_ang": 0.0, "bader_charge_e": 0.68, "segregation_on_the_coarser_mesh_eV": 0.016}}, {"height_ang": -9.91, "role": "the reference", "stands_at_eV": 0.0, "r2SCAN": {"without_the_guest": {"neighbours_ang": "12 Rh at 2.688", "bader_charge_e": 0.0}, "neighbours_ang": "6 Rh at 2.682, 6 Rh at 2.690", "move_off_the_site_ang": 0.0, "bader_charge_e": 0.68}}], "change_in_the_fault's_energy_for_each_percent_of_those_sites_mJ_per_m2": {"about": "It's an estimate for dilute guests spread at random, with no segregation. One part sums the energies on the 6 atomic planes of Rh nearest the fault, and is uncertain by about 2.5, from the reference alone. The other is from the fault's own stress, as each per cent changes the lattice by +0.004%, taken as alike along all axes.", "r2SCAN": -6.5, "its_parts": {"from_the_sites": -6.5, "from_the_lattice": 0.0}}, "relaxation_volume_at_the_reference_from_the_cell's_pressure_r2SCAN_ang3": 0.2, "clean_fault_r2SCAN": {"energy_mJ_per_m2": 496, "expansion_along_the_normal_ang": 0.06, "volume_for_each_site_ang3": 13.77}, "perfect_crystal_r2SCAN": {"space_group": "Fm-3m (225)", "unstrained_cell_to_which_the_indices_refer": {"a_ang": 3.801, "b_ang": 3.801, "c_ang": 3.801, "alpha": 90.0, "beta": 90.0, "gamma": 90.0}, "bulk_modulus_at_fixed_shape_and_sites_GPa": 281}, "structures_r2SCAN": {"about": "The atoms are those nearest the guest, in Å from it, with z along the fault's normal.", "cell_ang": [[8.063, -4.655, 0.0], [0.0, 9.311, 0.0], [-0.591, 1.21, 22.007]], "at_a_height_of_-1.14_ang": ["Ga 0.000 0.000 0.000", "Rh -0.594 1.211 2.249", "Rh 0.752 -1.121 2.253", "Rh 2.667 -0.003 0.000", "Rh 1.331 2.312 -0.001", "Rh -2.672 0.005 -0.013", "Rh -1.333 -2.317 -0.012", "Rh 1.332 -0.779 -2.191", "Rh -0.010 1.545 -2.193", "Rh 1.333 -2.351 -0.023", "Rh -1.369 2.330 -0.026", "Rh -1.351 -0.779 -2.215", "Rh -1.943 -1.122 2.263", "Rh 2.091 1.208 2.279", "Rh 2.678 1.546 -2.187", "Rh -0.006 -3.106 -2.195", "Rh -2.694 1.549 -2.195", "Rh -0.599 -3.456 2.269", "Rh -3.293 1.211 2.268", "Rh 0.745 3.537 2.269", "Rh 3.435 -1.122 2.270", "Rh -0.597 -0.344 4.437", "Rh -1.941 3.529 2.266", "Rh 2.086 -3.446 2.266", "Rh 4.023 -0.781 -2.190", "Rh 4.018 -2.334 -0.010", "Rh -0.012 4.648 -0.012", "Rh 1.338 0.772 -4.385", "Rh 4.029 2.326 -0.005", "Rh -1.350 0.772 -4.387"], "at_the_reference": ["Ga 0.000 0.000 0.000", "Rh -1.341 -2.320 0.000", "Rh 1.341 -2.321 0.002", "Rh 1.341 2.323 0.000", "Rh 2.682 0.002 0.000", "Rh -2.682 0.001 -0.001", "Rh -1.341 2.323 -0.001", "Rh 1.342 -0.772 -2.197", "Rh -1.341 0.777 2.198", "Rh -1.342 -0.774 -2.198", "Rh 0.000 -1.550 2.199", "Rh 0.000 1.552 -2.198", "Rh 1.344 0.778 2.199", "Rh 0.000 -3.099 -2.192", "Rh -2.685 -1.549 2.193", "Rh 2.685 -1.549 2.193", "Rh -2.685 1.551 -2.192", "Rh 2.686 1.551 -2.192", "Rh 0.000 3.102 2.192", "Rh -4.031 -2.326 0.000", "Rh 0.001 -4.654 0.000", "Rh -2.691 -3.100 -2.194", "Rh 2.692 -3.101 -2.193", "Rh 4.033 -0.779 -2.192", "Rh 1.341 -3.881 2.194", "Rh -4.032 0.782 2.193", "Rh -4.031 2.330 0.000", "Rh 1.343 0.776 -4.391", "Rh 2.691 3.103 2.194", "Rh -1.341 3.883 -2.194"]}, "run_times": ["r²SCAN relaxation of the perfect crystal, in the DFT code (1 atoms): 13 s on 8 vCPUs (AMD EPYC).", "r²SCAN single points of the perfect crystal, in the DFT code (10 atoms): 175 s on 8 vCPUs (AMD EPYC).", "r²SCAN relaxations and single points along a slip, in the DFT code, 2 runs (10 atoms): 179 to 1,861 s each on 16 vCPUs (AMD EPYC).", "a search of a guest's sites and forms on the learned potential PET-MAD (120 atoms): 51 s on 16 vCPUs (AMD EPYC).", "r²SCAN runs of the wide cell without a guest, in the DFT code, 2 runs (120 atoms): 228 to 1,125 s each on 16 vCPUs (AMD EPYC).", "r²SCAN relaxation and single point of a guest at one site, in the DFT code, 5 runs (120 atoms): 1,382 to 3,912 s each on 16 vCPUs (AMD EPYC, Intel Xeon).", "PBEsol search for the perfect crystal's volume, in the DFT code (1 atoms): 7 s on 8 vCPUs (AMD EPYC).", "PBEsol single points on r²SCAN's structures, in the DFT code, 3 runs (120 atoms): 893 to 2,154 s each on 16 vCPUs (Intel Xeon).", "RPBE search for the perfect crystal's volume, in the DFT code (1 atoms): 8 s on 8 vCPUs (AMD EPYC).", "RPBE single points on r²SCAN's structures, in the DFT code, 3 runs (120 atoms): 866 to 1,435 s each on 16 vCPUs (Intel Xeon)."]}